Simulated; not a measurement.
{"series": "Wet etching by H₃O⁺ (hydrolysis), with 3 further water molecules: Si–SiH₃, with H or SiH₃ on the centre", "what_changes": "the number of SiH₃ groups on the centre", "about": "These values are gathered from the members' own records, and the series may have further members that aren't given here. A pair of members is compared in the methods that have both. The methods disagree on it if two put it in opposite orders, each by more than any stated margin, and it's otherwise too close to tell if one is within that margin. Signs are counted likewise. A percentage is null where the mean size is within the margin. Agreement between methods doesn't show that they're right.", "quantities": [{"quantity": "the free-energy barrier at 25 °C, in kJ/mol, as the largest rise from the separate reactants, their complex or an intermediate", "methods_and_checks": ["Each cluster is a free molecule, whose name gives the bond that breaks after a dash, or as atoms 1 and 2 of its SMILES, and one step's rate isn't a film's etch rate. The functionals' values are def2-TZVPD single points by PySCF 2.15.1, in SMD water unless another continuum is named, on B3LYP-D4's structures, which a learned potential proposed, and with B3LYP-D4's vibrations. Any CCSD(T) is Psi4 1.11's DLPNO, with MP2's correction to the basis limit and ωB97M-V's solvation. The separate reactants are the cluster alone, and the etchant with its waters, each at 1 mol/L but for water, which is pure. Every method's barrier is along the path whose top is the lowest found by ωB97M-V, though it may start from a minimum beside that path, and every method's highest free energy is on that same path, which needn't be the lowest by the other methods. These calculations missed their check against measurements. ωB97M-V's barriers are 13 kJ/mol (17%) off on average for molecules in water, and order 49 of 53 clearly different pairs rightly, but its differences are about as far off as the measured ones are large. Against films' etch rates it's 27 kJ/mol (30%) off for Si, Ge and their compounds, and 44 (54%) too low for metals' oxides. It orders only 24 of 35 clear pairs of films rightly, and wrongly makes nitride faster than silica in dilute HF, and Ge slower than Si in H₂O₂.", "H₃O⁺ has to stay beside the bond, and one of its own few waters attacks, so its barrier is probably higher than in a bath. ", "Water's own path also runs in such a bath, so a barrier above water's doesn't mean that this etchant slows the step."], "members": [{"member": "SiH₃–SiH₃", "note": "Direct.", "PBE0-D3(BJ)": 167.6, "r²SCAN-D4": 160.6, "LC-ωPBE-D3(BJ)": 180.9, "CCSD(T)": 184.8, "ωB97M-V in C-PCM": 177.3}, {"member": "SiH₂(SiH₃)–SiH₃", "note": "Direct.", "PBE0-D3(BJ)": 174.5, "r²SCAN-D4": 168.4, "LC-ωPBE-D3(BJ)": 185.8, "CCSD(T)": 193.4, "ωB97M-V in C-PCM": 185.3}, {"member": "SiH(SiH₃)₂–SiH₃", "note": "Direct.", "PBE0-D3(BJ)": 187.5, "r²SCAN-D4": 183.6, "LC-ωPBE-D3(BJ)": 198.7, "CCSD(T)": 208.4, "ωB97M-V in C-PCM": 200.2}, {"member": "Si(SiH₃)₃–SiH₃", "note": "Dissociative.", "ωB97M-V": 212.4, "PBE0-D3(BJ)": 208.3, "r²SCAN-D4": 202.2, "LC-ωPBE-D3(BJ)": 216.9, "ωB97M-V in C-PCM": 207.9}]}, {"quantity": "the path's highest free energy above the separate reactants at 25 °C, in kJ/mol", "methods_and_checks": ["Each cluster is a free molecule, whose name gives the bond that breaks after a dash, or as atoms 1 and 2 of its SMILES, and one step's rate isn't a film's etch rate. The functionals' values are def2-TZVPD single points by PySCF 2.15.1, in SMD water unless another continuum is named, on B3LYP-D4's structures, which a learned potential proposed, and with B3LYP-D4's vibrations. Any CCSD(T) is Psi4 1.11's DLPNO, with MP2's correction to the basis limit and ωB97M-V's solvation. The separate reactants are the cluster alone, and the etchant with its waters, each at 1 mol/L but for water, which is pure. Every method's barrier is along the path whose top is the lowest found by ωB97M-V, though it may start from a minimum beside that path, and every method's highest free energy is on that same path, which needn't be the lowest by the other methods. These calculations missed their check against measurements. ωB97M-V's barriers are 13 kJ/mol (17%) off on average for molecules in water, and order 49 of 53 clearly different pairs rightly, but its differences are about as far off as the measured ones are large. Against films' etch rates it's 27 kJ/mol (30%) off for Si, Ge and their compounds, and 44 (54%) too low for metals' oxides. It orders only 24 of 35 clear pairs of films rightly, and wrongly makes nitride faster than silica in dilute HF, and Ge slower than Si in H₂O₂.", "H₃O⁺ has to stay beside the bond, and one of its own few waters attacks, so its barrier is probably higher than in a bath. ", "Water's own path also runs in such a bath, so a barrier above water's doesn't mean that this etchant slows the step."], "members": [{"member": "SiH₃–SiH₃", "PBE0-D3(BJ)": 167.6, "r²SCAN-D4": 160.6, "LC-ωPBE-D3(BJ)": 180.9, "CCSD(T)": 184.8, "ωB97M-V in C-PCM": 177.3}, {"member": "SiH₂(SiH₃)–SiH₃", "PBE0-D3(BJ)": 174.5, "r²SCAN-D4": 168.4, "LC-ωPBE-D3(BJ)": 185.8, "CCSD(T)": 193.4, "ωB97M-V in C-PCM": 185.3}, {"member": "SiH(SiH₃)₂–SiH₃", "PBE0-D3(BJ)": 187.5, "r²SCAN-D4": 183.6, "LC-ωPBE-D3(BJ)": 198.7, "CCSD(T)": 208.4, "ωB97M-V in C-PCM": 200.2}, {"member": "Si(SiH₃)₃–SiH₃", "ωB97M-V": 212.4, "PBE0-D3(BJ)": 208.3, "r²SCAN-D4": 202.2, "LC-ωPBE-D3(BJ)": 216.9, "ωB97M-V in C-PCM": 207.9}]}]}